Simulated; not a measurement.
{"series": "Adsorption of N2H4 on fluorinated crystalline oxides", "what_changes": "the oxide", "about": "These values are gathered from the members' own records, and the series may have further members that aren't given here. A pair of members is compared in the methods that have both. The methods disagree on it if two put it in opposite orders, each by more than any stated margin, and it's otherwise too close to tell if one is within that margin. Signs are counted likewise. A percentage is null where the mean size is within the margin. Agreement between methods doesn't show that they're right.", "quantities": [{"quantity": "adsorption energy, in eV", "methods_and_checks": ["Plane-wave PAW DFT, with one adsorbate in a periodic slab's cell. A learned potential proposed the poses, r²SCAN+rVV10 relaxed the best, and the other functionals took its lowest structure, which they relaxed again on metals and left as it was elsewhere, so another form may be lower in them. Each value is for the lowest structure found in which the adsorbate stays whole, counted from the clean slab and the free adsorbate, and is negative for binding. A member that reacted in every start, or in effect in its lowest structure, is missing. Reactions weren't searched for and no barrier was calculated, so a member with no remark on a lower product may be only metastable too. Members can also differ in their cell, as each one's coverage shows, and unlike surfaces in their slab's thickness and in how fully they're ended."], "members": [{"member": "fluorinated α-Al₂O₃(0001), with 15.3 bridging F per nm²", "note": "0.7 per nm²; no bond to the surface; its class is unchecked against measurements", "r²SCAN+rVV10": -0.28, "rev-vdW-DF2": -0.22, "RPBE-D3": -0.21, "HSE06-D3": -0.26, "ωB97M-V": -0.28}, {"member": "α-cristobalite SiO₂(101) with 4.9 F per nm²", "note": "0.6 per nm²; N bonded to the surface's Si at 2.12 Å; its class is unchecked against measurements", "r²SCAN+rVV10": -0.58, "rev-vdW-DF2": -0.49, "RPBE-D3": -0.39, "HSE06-D3": -0.48, "ωB97M-V": -0.54}, {"member": "fluorinated anatase TiO₂(101), with 5.2 terminal F and 5.2 bridging F per nm²", "note": "0.9 per nm²; N bonded to the surface's Ti at 2.23 Å, hydrogen-bonded; its class is unchecked against measurements", "r²SCAN+rVV10": -1.03, "rev-vdW-DF2": -0.9, "RPBE-D3": -0.92, "HSE06-D3": -0.86, "ωB97M-V": -0.86}, {"member": "fluorinated wurtzite ZnO(10-10), with 11.9 F per nm²", "note": "0.7 per nm²; N bonded to the surface's Zn at 2.03 Å, hydrogen-bonded, with 1 Zn–F bond of the slab opened; counted from a metastable form of the clean slab; its class is unchecked against measurements", "r²SCAN+rVV10": -2.06, "rev-vdW-DF2": -1.69, "RPBE-D3": -1.56, "HSE06-D3": -1.76, "ωB97M-V": -1.92}, {"member": "fluorinated β-Ga₂O₃(010), with 2.9 terminal F and 8.7 bridging F per nm²", "note": "0.7 per nm²; N bonded to the surface's Ga at 2.00 Å, hydrogen-bonded, with 1 Ga–F bond of the slab opened; counted from a metastable form of the clean slab; its class is unchecked against measurements", "r²SCAN+rVV10": -2.32, "rev-vdW-DF2": -2.08, "RPBE-D3": -1.93, "HSE06-D3": -2.19, "ωB97M-V": -2.2}, {"member": "fluorinated bixbyite Y₂O₃(111), with 3.1 bridging F per nm²", "note": "0.5 per nm²; N bonded to the surface's Y at 2.63 Å; its class is unchecked against measurements", "r²SCAN+rVV10": -1.42, "rev-vdW-DF2": -1.31, "RPBE-D3": -1.29, "HSE06-D3": -1.42, "ωB97M-V": -1.44}, {"member": "fluorinated monoclinic ZrO₂(-111), with 18.0 F per nm²", "note": "0.8 per nm²; N bonded to the surface's Zr at 2.38 Å, hydrogen-bonded, with 1 Zr–F bond of the slab opened; counted from a metastable form of the clean slab; its class is unchecked against measurements", "r²SCAN+rVV10": -1.52, "rev-vdW-DF2": -1.33, "RPBE-D3": -1.23, "HSE06-D3": -1.49, "ωB97M-V": -1.47}, {"member": "fluorinated bixbyite In₂O₃(111), with 3.4 bridging F per nm²", "note": "0.6 per nm²; N bonded to the surface's In at 2.41 Å, hydrogen-bonded; its class is unchecked against measurements", "r²SCAN+rVV10": -1.73, "rev-vdW-DF2": -1.53, "RPBE-D3": -1.38, "HSE06-D3": -1.62, "ωB97M-V": -1.67}, {"member": "fluorinated rutile SnO₂(110), with 4.7 terminal F and 4.7 bridging F per nm²", "note": "0.8 per nm²; N bonded to the surface's Sn at 2.28 Å, hydrogen-bonded; its class is unchecked against measurements", "r²SCAN+rVV10": -1.56, "rev-vdW-DF2": -1.46, "RPBE-D3": -1.26, "HSE06-D3": -1.41, "ωB97M-V": -1.41}, {"member": "fluorinated monoclinic HfO₂(-111), with 18.3 F per nm²", "note": "0.8 per nm²; N bonded to the surface's Hf at 2.42 Å, hydrogen-bonded, with 1 Hf–F bond of the slab opened; counted from a metastable form of the clean slab; its class is unchecked against measurements", "r²SCAN+rVV10": -1.7, "rev-vdW-DF2": -1.48, "RPBE-D3": -1.3, "HSE06-D3": -1.63, "ωB97M-V": -1.66}], "agreement": {"margin": 0.05, "all methods": {"on_each_member's_sign": {"agree": 10, "disagree": 0}, "on_each_pair's_order": {"agree": 39, "disagree": 2, "too_close_to_tell": 4}}, "rev-vdW-DF2 against r²SCAN+rVV10": {"on_each_member's_sign": {"agree": 10, "disagree": 0}, "on_each_pair's_order": {"agree": 41, "disagree": 0, "too_close_to_tell": 4}, "mean_difference": 0.171, "mean_absolute_difference_as_percent_of_the_mean_size": 12.0, "mean_absolute_difference_in_changes_between_members_as_percent_of_their_mean_size": 14.4}, "RPBE-D3 against r²SCAN+rVV10": {"on_each_member's_sign": {"agree": 10, "disagree": 0}, "on_each_pair's_order": {"agree": 39, "disagree": 1, "too_close_to_tell": 5}, "mean_difference": 0.273, "mean_absolute_difference_as_percent_of_the_mean_size": 19.2, "mean_absolute_difference_in_changes_between_members_as_percent_of_their_mean_size": 23.2}, "HSE06-D3 against r²SCAN+rVV10": {"on_each_member's_sign": {"agree": 10, "disagree": 0}, "on_each_pair's_order": {"agree": 42, "disagree": 0, "too_close_to_tell": 3}, "mean_difference": 0.108, "mean_absolute_difference_as_percent_of_the_mean_size": 7.6, "mean_absolute_difference_in_changes_between_members_as_percent_of_their_mean_size": 13.7}, "ωB97M-V against r²SCAN+rVV10": {"on_each_member's_sign": {"agree": 10, "disagree": 0}, "on_each_pair's_order": {"agree": 41, "disagree": 0, "too_close_to_tell": 4}, "mean_difference": 0.075, "mean_absolute_difference_as_percent_of_the_mean_size": 5.6, "mean_absolute_difference_in_changes_between_members_as_percent_of_their_mean_size": 10.6}}}]}